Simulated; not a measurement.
{"formula": "AgPtF5", "space_group": "C2/c", "property": "Seebeck coefficient against doping and temperature", "of": {"carriers": "holes"}, "method": {"name": "Boltzmann equation at a constant relaxation time, on HSE06's bands with spin–orbit coupling, as our own script fitted them to its levels and r²SCAN's", "program": "The DFT code and BoltzTraP2 26.3.1", "known_error": "In our tests on 16 doped crystals with gaps under 1 eV in r²SCAN, it missed 66 measured coefficients by 20 μV/K in the median, and nine in ten by under 70."}, "notes": ["BoltzTraP2 interpolated the bands from 238 k-points that symmetry leaves distinct, and misses further points near the edges by about 1 meV.", "Each mass is that of one parabolic band with as many holes and the same conductivity or Seebeck coefficient.", "While one sign of carrier conducts, the coefficient depends on how the relaxation time changes with energy, and not on its length. The second set of values has scattering in proportion to the density of states, which in doped crystals missed measurements by more, nearly always falling short, and sometimes had the wrong sign.", "Doping only moves the Fermi level in the static crystal's bands, which is crude at 10²¹ per cm³. Phonon drag and polarons are left out, and whether the crystal can be so doped or so heated isn't calculated.", "The remaining notes are on the crystal's structure and ground state.", "r²SCAN puts Cu's and Ag's filled d levels too high, so such a compound's gap is typically 1 to 2 eV too narrow, and can close."], "caution": "Some of these results are doubtful; see the notes after them.", "values": {"net_doping_per_cm3": [1e+18, 1e+19, 1e+20, 1e+21], "seebeck_coefficient_microvolt_per_K": {"300 K": [744, 546, 348, 151], "600 K": [795, 596, 398, 198], "900 K": [816, 626, 428, 228]}, "seebeck_coefficient_with_scattering_by_density_of_states_microvolt_per_K": {"300 K": [698, 499, 302, 111], "600 K": [769, 570, 372, 174], "900 K": [773, 609, 410, 212]}, "seebeck_coefficient_by_axis_microvolt_per_K": {"best conducting": {"300 K": [744, 546, 348, 150], "600 K": [792, 594, 395, 195], "900 K": [819, 621, 423, 222]}, "second": {"300 K": [743, 545, 346, 149], "600 K": [790, 592, 393, 193], "900 K": [817, 619, 420, 220]}, "third": {"300 K": [746, 548, 350, 157], "600 K": [815, 617, 418, 222], "900 K": [800, 661, 463, 266]}}, "conductivity_over_relaxation_time_1e18_per_ohm_m_s": {"300 K": [0.0031, 0.031, 0.31, 2.6], "600 K": [0.0016, 0.016, 0.16, 1.4], "900 K": [0.001, 0.01, 0.1, 0.94]}, "conductivity_over_relaxation_time_by_axis_1e18_per_ohm_m_s": {"best conducting": {"300 K": [0.0058, 0.058, 0.57, 4.9], "600 K": [0.003, 0.03, 0.29, 2.6], "900 K": [0.0019, 0.019, 0.18, 1.7]}, "second": {"300 K": [0.0025, 0.025, 0.25, 2.1], "600 K": [0.0013, 0.013, 0.13, 1.1], "900 K": [0.00079, 0.0079, 0.078, 0.71]}, "third": {"300 K": [0.0011, 0.011, 0.11, 0.92], "600 K": [0.00062, 0.0062, 0.061, 0.56], "900 K": [0.00046, 0.0045, 0.045, 0.42]}}, "undoped_seebeck_coefficient_microvolt_per_K": {"900 K": -951}, "undoped_seebeck_coefficient_with_scattering_by_density_of_states_microvolt_per_K": {"900 K": -1121}, "undoped_seebeck_coefficient_by_axis_microvolt_per_K": {"best conducting": {"900 K": -1101}, "second": {"900 K": 854}, "third": {"900 K": 320}}, "undoped_conductivity_over_relaxation_time_1e18_per_ohm_m_s": {"900 K": 0.00026}, "undoped_conductivity_over_relaxation_time_by_axis_1e18_per_ohm_m_s": {"best conducting": {"900 K": 0.00072}, "second": {"900 K": 4.2e-05}, "third": {"900 K": 2.5e-05}}, "undoped_carriers_of_each_sign_per_cm3": {"900 K": 2e+16}, "fermi_level_below_the_valence_band_top_eV": {"300 K": [-0.17, -0.11, -0.05, 0.01], "600 K": [-0.41, -0.29, -0.17, -0.04], "900 K": [-0.65, -0.47, -0.29, -0.11]}, "conductivity_mass_in_electron_masses": {"300 K": [9.0, 9.0, 9.1, 11], "600 K": [17, 17, 18, 20], "900 K": [27, 27, 28, 30]}, "seebeck_mass_in_electron_masses": {"300 K": [7.0, 7.0, 6.9, 6.1], "600 K": [5.2, 5.2, 5.1, 4.7], "900 K": [4.3, 4.3, 4.3, 4.1]}, "highest_power_factor_over_relaxation_time_1e10_W_per_m_K2_s": {"300 K": 6.4, "600 K": 5.6, "900 K": 4.9}, "doping_at_that_power_factor_per_cm3": {"300 K": 6e+20, "600 K": 1e+21, "900 K": 1e+21}, "seebeck_coefficient_at_that_power_factor_microvolt_per_K": {"300 K": 190, "600 K": 198, "900 K": 228}, "gap_of_these_bands_eV": 1.82}, "structure": {"cell": {"a": 8.713, "b": 9.872, "c": 6.387, "beta": 126.97}, "sites": [["Ag", "4e", 0, 0.1294, 0.25], ["Pt", "4c", 0.25, 0.25, 0], ["F", "4e", 0, 0.66, 0.25], ["F", "8f", 0.1381, 0.0827, 0.0117], ["F", "8f", 0.2436, 0.3028, 0.2881]], "relaxed_in": "r²SCAN", "starting_structure": "a guess, made by putting other elements into another crystal's structure, and relaxing or resizing it with learned potentials"}, "ground_state": {"method": "r²SCAN", "program": "dft", "energy_above_hull_meV_per_atom": 0, "magnetic_order": "none"}, "notes_on_the_results": {"notes": ["The holes are so heavy that they may hop rather than move in bands, which the calculation assumes.", "The bands are r²SCAN's, corrected by a fit to HSE06's own levels at 38 k-points. Near the edges the fit misses a point that is left out of it by about 2 meV, on average.", "The bands have a gap of 1.82 eV, against a gap of 0.54 eV in r²SCAN with spin–orbit coupling.", "Within 0.3 eV of their top, the valence bands have maxima at a point near k = (0.19, 0, 0.18) (2 valleys), at the zone-boundary point k = (0.5, 0.5, −0.5) (one valley, 0.15 eV lower) and at the zone-boundary point k = (0.5, 0.5, 0) (one valley, 0.29 eV lower). Here k is in the reciprocal axes of the conventional cell. Valleys with a barrier of under 15 meV between them count as one.", "At 900 K and light doping, the undoped crystal's own electrons and holes shrink the second set's values, which then hang on the gap.", "The undoped values hang on the gap, and the coefficient above all on the assumption that electrons and holes have the same relaxation time. At 900 K they hold only for a perfect crystal, since a real one's defects can outnumber so few carriers. At 900 K the coefficient can be tens of μV/K off, since the sums count no state over 18 kT from the Fermi level. At 300 and 600 K the gap is too wide for the sums to give them.", "The values without an axis are for grains of all orientations side by side. In so low a symmetry the axes are the conductivity's principal ones, which are found anew at each doping and temperature. It can conduct under 5% as well along the third as it does at best, so the coefficient there is of little use.", "The highest power factor is sought among the dopings of 10¹⁷ to 10²¹ per cm³ that give the coefficient the carriers' own sign, and leave the Fermi level within 0.5 eV of the gap. At 600 and 900 K it is still rising at one of those limits."]}, "run_times": {"this_property": ["r²SCAN+SOC single point with band energies, 5 runs (14 atoms, 90 k-points): from 13 s (bands at 8 k-points) to 36 s (bands at 80 k-points) on 16 vCPUs (AMD EPYC), summing to 1.9 min.", "Gaussian-process model of a hybrid's correction to the bands, 3 runs: 2 s each on 4 vCPUs (AMD EPYC), summing to 6 s.", "HSE06+SOC single point with band energies, 2 runs (14 atoms, 16 k-points, light settings): 74 s (bands at 18 k-points) and 95 s (bands at 12 k-points) on 16 vCPUs.", "BoltzTraP2, band interpolation and Boltzmann transport (14 atoms, 12 bands, 238 irreducible k-points): 5 s on 4 vCPUs (AMD EPYC).", "BoltzTraP2, band interpolation and search for valleys (14 atoms, 12 bands, 238 irreducible k-points): 2 s on 4 vCPUs (AMD EPYC).", "Together these used 77 vCPU-minutes."]}}